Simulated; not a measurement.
{"reaction": "IrH(PF3)4 + O → Ir(PF3)4 + OH", "what": "Abstraction in the gas: O takes H from Ir.", "about": "One reaction of two uncharged molecules in the gas. The first is a precursor for atomic layer or chemical vapour deposition, a fragment of one or the product of its earlier exchanges, and the other a co-reactant, etchant, by-product or radical that it may meet. Such reactions run where doses overlap, and are only analogues of those on a surface. The reaction was listed by rule, so the same pair may react faster in another way, and its molecules may never have been made. Each is taken as a monomer, though some, such as BH3 and many of Al's, dimerise. Formulas show which atoms are joined, and no multiple bonds.", "method": {"program": "PySCF 2.15.1, in Gaussian basis sets with density fitting. Elements beyond Kr have scalar-relativistic core potentials, and lighter ones no relativity.", "search": "The learned potential OrbMol-v2 searched each molecule's shapes, conformers and spins. It sought the path from random guesses with the bonds half made, and by drawing the free molecules together, and followed each saddle down on both sides. Isomers of one complex are taken to interconvert freely.", "structures": "The lowest few forms of each molecule and the lowest path's saddles were relaxed in ωB97X-D3(BJ), in def2-TZVP with def2-SVP on C and H. So were that path's intermediates, and the reactants' complex and the deepest one where the potential binds them by over 34 kJ/mol, in one whole spin. That functional also gave the harmonic vibrations (by finite differences), the dipoles, the Mayer bond orders and the Hirshfeld charges, whose free atoms are spherical, spin-restricted Hartree–Fock ones.", "energies": "Single points on those structures in def2-TZVPD, with no counterpoise correction. ωB97M-V is the main method, and each molecule has the spin that is lowest in it. Open shells are unrestricted, and so is a singlet saddle, pair's complex or molecule with a partly filled d shell, where ωB97X-D3(BJ) finds that lower. Those states were tested for stability only in that functional, from which the others start. The d⁰ molecules of Cr, Ru and Os were tested too, unless a doubt says otherwise, but are taken as open shells only where all four functionals prefer that by 8 kJ/mol or more, since exact exchange favours it. Other singlet molecules are restricted and untested. r²SCAN has no exact exchange, and usually puts barriers too low. Spin–orbit coupling is left out, but for the levels of free O, OH and halogen atoms, which are from separate first-order PBE0 runs in our DFT code.", "thermal_terms": "Ideal gases at 1 bar, of rigid rotors with unscaled harmonic vibrations, each in one conformer. The entropy of modes under about 100 cm⁻¹ is damped by Grimme's formula. All the methods share these terms."}, "known_errors": ["Against measurements on small molecules, ωB97M-V missed three of our five marks. Its reaction enthalpies are off by 7 kJ/mol on average (8%) in 27 cases with no transition metal, which passed, and by 20 (24%) in 14 with one, which missed. Its 16 rates of abstraction are off threefold on average, which passed. Its 12 other rates are off twentyfold, and their changes between like cases by 106%, which missed. The worst are its only two of transition metals: Ti(NMe2)4 with NH3 is ten million times too slow, for no known reason, and Fe(CO)4 with H2, which changes spin, 20,000 times too fast. Its 20 activation energies are off by 7 kJ/mol (42%), which missed. In that order CCSD(T), which lacks that Ti case, is off by 6%, 16%, elevenfold, eightfold and 21%. Four more cases have no calculated rate. Nearly all the rates are of silanes and germanes, and none is of Mo, W, Ru, Rh or Ir, nor of an exchange between centres, a silylation, an addition to an oxo or a transfer of O.", "In 47 random cases with a rate, most of them small, a separate search from other random starts gave one over ten times higher in 1 (2%), by 300,000 times, and over ten times lower in 2.", "DFT refines only the potential's lowest saddle for a stage, unless that fails. "], "molecules": {"IrH(PF3)4": {"spin": "singlet", "reacting_bonds": ["Ir–H 1.63 Å, order 0.72"], "charges_e": ["Ir -0.23"], "dipole_D": 0.54, "symmetry_number": 3}, "O": {"spin": "triplet", "dipole_D": 0.0, "symmetry_number": 1}, "Ir(PF3)4": {"spin": "doublet", "charges_e": ["Ir -0.24"], "dipole_D": 0.05, "symmetry_number": 4}, "OH": {"spin": "doublet", "reacting_bonds": ["O–H 0.98 Å, order 0.99"], "charges_e": ["O -0.17"], "dipole_D": 1.75, "symmetry_number": 1}}, "reaction_enthalpy_at_298_K_kJ_mol": {"ωB97M-V": -78.1, "PW6B95-D3(BJ)": -90.4, "PBE0-D3(BJ)": -87.8, "r²SCAN-D4": -101.0, "range": "22.9 kJ/mol, 26% of their mean size", "signs": "agree"}, "of_which_zero_point_kJ_mol": -0.3, "reaction_entropy_at_298_K_J_mol_K": 28.6, "ωB97M-V_reaction_free_energy_at_1_bar_kJ_mol": {"100 °C": -88.8, "200 °C": -91.5, "300 °C": -94.2, "400 °C": -96.8}, "paths": [{"whole_spin": "triplet", "tries": 128, "path": "The lowest found, which DFT didn't confirm whole, so it has no rate. A lower one may exist.", "stages": [{"no_saddle_in_DFT": "The potential has one between the reactants' complex and the products' complex. DFT converged no saddle from it.", "electronic_energy_of_the_potentials_saddle_over_the_free_reactants_kJ_mol": {"ωB97M-V": 112.1, "PW6B95-D3(BJ)": 103.0, "PBE0-D3(BJ)": 104.6, "r²SCAN-D4": 84.2, "range": "27.9 kJ/mol, 28% of their mean size", "signs": "agree"}}]}], "doubts": ["An open 5d shell has strong spin–orbit coupling, which is left out, and can move these energies by tens of kJ/mol."], "run_times": ["search over shapes, conformers and spins, with the learned potential OrbMol-v2, 3 runs (2 to 18 atoms): 9 to 39 s each on 4 vCPUs (Intel Xeon).", "ωB97X-D3(BJ) relaxations and vibrations, and single points in four functionals, in PySCF, 2 runs (17 to 18 atoms): 4,472 to 9,120 s each on 32 vCPUs (AMD EPYC).", "ωB97X-D3(BJ) relaxations and vibrations, and single points in four functionals, in PySCF, 2 runs (1 to 2 atoms): 5 to 7 s each on 4 vCPUs (AMD EPYC).", "search for a reaction's path, with the learned potential OrbMol-v2, 2 runs (19 atoms): 341 to 464 s each on 16 vCPUs (AMD EPYC).", "a saddle search in PySCF, with no result as it passed its time limit: 60,004 s on 32 vCPUs (Intel Xeon).", "ωB97X-D3(BJ) saddle search and vibrations, and single points in four functionals, in PySCF (19 atoms): 45,839 s on 60 vCPUs (AMD EPYC).", "ωB97X-D3(BJ) relaxation of a complex, in PySCF, 2 runs (19 atoms): 14,026 to 16,668 s each on 32 vCPUs (AMD EPYC, Intel Xeon)."]}